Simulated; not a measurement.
{"property": "segregation of a dopant, solute or vacancy to a planar fault", "host": "GaP", "host_structure": "zinc-blende", "fault": "intrinsic stacking fault on (1 1 1)", "guest": "Sn on a site of P, at a charge of −1", "series": ["Guests on sites of P at the intrinsic stacking fault on (1 1 1) in zinc-blende GaP"], "definition": "A segregation energy is that of the cell with the guest at a site, less that with it at the reference, 12.2 Å from the fault's middle. A negative one means that the fault binds the guest. The cell has a uniform background of opposite charge, and no free carriers. The record is for this charge alone, which needn't be the stable one. The fault is polar: in r²SCAN an electron's potential energy steps by −0.003 eV across it, as the height rises towards the cation face. So a negative guest lies 0.003 eV higher anywhere below the fault, until free carriers screen the step. Its energies are shifted to count from the crystal on the other side, with the repeated cell's own field taken out. Every method takes r²SCAN's step, so they agree more than they otherwise would. ", "method": "r²SCAN in VASP 6.6.1, with plane waves and PAW, in a fixed periodic cell of 192 sites, in which the faults lie 25 Å apart and the guest 13.4 Å from its images. The learned potential PET-MAD, which knows no charge, relaxed 24 starts, with the guest or its neighbours pushed off each site. r²SCAN relaxed every atom, from each ideal site, shaken and without symmetry. It took the PAW files P, Ga and Sn_d, and our own optimiser moved the atoms. Any Bader charges are critic2's, on VASP's grid, and any moments are within the PAW spheres. The plane waves had a cutoff of 350 eV, with Gaussian smearing of 0.01 eV, and energies are taken to zero width. The k-mesh was 2×2×1, shifted off Γ. Each final structure was run with and without spin, unless it had closed shells and a gap of over 0.4 eV, and the lower state kept. HSE06 and PBEsol repeated the main sites as single points on r²SCAN's structures, at 350 and 350 eV. The structures were scaled by 1.001 for PBEsol, which brings the pure host to that functional's own volume. HSE06 began from r²SCAN's spin, at the one k-point (¼, ¼, ¼) and with a coarser grid for the orbitals, and its energies add r²SCAN's change from those to its own mesh and grid. There is no spin–orbit coupling, and no vibration or temperature. Neighbours are listed out to 2.89 Å, or to 1.22 times the nearest one's distance if that is more. The clean fault's and the perfect crystal's values are from smaller cells, with their own meshes and cutoffs. VASP's warning BRMIX is harmless where it comes from starting a charged cell with neutral atoms' densities.", "known_errors": "No segregation energy has been checked against a measurement. Wider or longer cells moved ten guests' energies by 0.003 eV (3%) on average, and at most by 0.019. A search with about three times the starts, and harder shakes, changed one of 32 cases drawn at random by over 0.01 eV: an interstitial H, by 0.08. None of those guests had a lone pair. Any checks and tests that are quoted were made in another program, our DFT code, on like cells. On 33 cases in semiconductors, the two programs' segregation energies differed on average by 0.005 eV (2%) in r²SCAN and 0.004 (2%) in HSE06, and at most by 0.04 of 1.5 eV.", "segregation_energy_on_the_site_nearest_the_fault's_middle_eV": {"r2SCAN": -0.042, "HSE06": -0.039, "PBEsol": -0.035}, "agreement": "The methods agree on the sign. They span 0.007, or 18% of their mean size.", "sites": [{"height_ang": -0.4, "segregation_energy_eV": {"r2SCAN": -0.042, "HSE06": -0.039, "PBEsol": -0.035}, "r2SCAN": {"without_the_guest": {"stacking": "hexagonal", "neighbours_ang": "3 Ga at 2.369, 1 Ga at 2.377"}, "neighbours_ang": "3 Ga at 2.506, 1 Ga at 2.511", "move_off_the_site_ang": 0.02, "bader_charge_e": -0.1, "gap_on_a_mesh_that_misses_the_band_edges_eV": 1.62}}, {"height_ang": 2.78, "segregation_energy_eV": {"r2SCAN": -0.035, "HSE06": -0.03, "PBEsol": -0.03}, "r2SCAN": {"without_the_guest": {"stacking": "hexagonal", "neighbours_ang": "3 Ga at 2.368, 1 Ga at 2.377"}, "neighbours_ang": "3 Ga at 2.502, 1 Ga at 2.513", "move_off_the_site_ang": 0.0, "bader_charge_e": -0.1, "gap_on_a_mesh_that_misses_the_band_edges_eV": 1.63}}, {"height_ang": -3.57, "segregation_energy_eV": {"r2SCAN": -0.004}, "r2SCAN": {"without_the_guest": {"stacking": "cubic", "neighbours_ang": "4 Ga at 2.368"}, "neighbours_ang": "4 Ga at 2.503", "move_off_the_site_ang": 0.01, "bader_charge_e": -0.1, "gap_on_a_mesh_that_misses_the_band_edges_eV": 1.61}}, {"height_ang": 5.93, "segregation_energy_eV": {"r2SCAN": 0.0}, "r2SCAN": {"without_the_guest": {"stacking": "cubic", "neighbours_ang": "4 Ga at 2.367"}, "neighbours_ang": "4 Ga at 2.500", "move_off_the_site_ang": 0.01, "bader_charge_e": -0.1, "gap_on_a_mesh_that_misses_the_band_edges_eV": 1.63}}, {"height_ang": -9.88, "segregation_energy_eV": {"r2SCAN": 0.003}, "r2SCAN": {"without_the_guest": {"stacking": "cubic", "neighbours_ang": "4 Ga at 2.367"}, "neighbours_ang": "3 Ga at 2.499, 1 Ga at 2.504", "move_off_the_site_ang": 0.0, "bader_charge_e": -0.1, "gap_on_a_mesh_that_misses_the_band_edges_eV": 1.59}}, {"height_ang": 12.24, "role": "the reference", "stands_at_eV": 0.0, "r2SCAN": {"without_the_guest": {"stacking": "cubic", "neighbours_ang": "4 Ga at 2.367"}, "neighbours_ang": "3 Ga at 2.499, 1 Ga at 2.504", "move_off_the_site_ang": 0.0, "bader_charge_e": -0.1, "gap_on_a_mesh_that_misses_the_band_edges_eV": 1.58}}], "clean_fault_r2SCAN": {"energy_mJ_per_m2": 45.1, "expansion_along_the_normal_ang": 0.031, "volume_for_each_site_ang3": 20.44}, "perfect_crystal_r2SCAN": {"space_group": "F-43m (216)", "unstrained_cell_to_which_the_indices_refer": {"a_ang": 5.466, "b_ang": 5.466, "c_ang": 5.466, "alpha": 90.0, "beta": 90.0, "gamma": 90.0}, "bulk_modulus_at_fixed_shape_and_sites_GPa": 91, "unstrained_gap_on_its_own_denser_mesh_eV": 1.9}, "structures_r2SCAN": {"about": "The atoms are those nearest the guest, in Å from it, with z along the fault's normal.", "cell_ang": [[11.596, -6.695, 0.0], [0.0, 13.39, 0.0], [0.0, 0.0, 25.28]], "at_a_height_of_-0.4_ang": ["Sn 0.000 0.000 0.000", "Ga 2.040 1.178 0.856", "Ga 0.000 -2.356 0.856", "Ga -2.040 1.177 0.856", "Ga 0.000 0.000 -2.511", "P 1.947 -3.405 0.024", "P -3.922 0.016 0.024", "P -1.975 3.388 0.024", "P 1.976 3.388 0.024", "P 3.922 0.017 0.023", "P -1.947 -3.406 0.024", "P 1.954 1.128 -3.219", "P 0.000 -2.256 -3.219", "P -1.954 1.128 -3.219", "Ga 0.001 0.000 3.939", "P 1.967 1.135 3.232", "P 0.000 -2.271 3.232", "P -1.966 1.135 3.232"], "at_the_reference": ["Sn 0.000 0.000 0.000", "Ga 0.001 2.357 0.832", "Ga 2.042 -1.178 0.831", "Ga -2.041 -1.179 0.832", "Ga 0.000 0.000 -2.504", "P -1.949 3.401 0.006", "P 1.972 -3.389 0.006", "P -3.921 -0.013 0.006", "P 1.950 3.402 0.006", "P 3.922 -0.012 0.006", "P -1.971 -3.391 0.006", "P 0.000 2.277 3.199", "P -1.973 -1.140 3.199", "P 1.972 -1.139 3.198", "P -1.954 1.128 -3.215", "P 1.954 1.128 -3.215", "P 0.000 -2.257 -3.215"]}, "run_times": ["r²SCAN relaxation of the perfect crystal, in VASP (2 atoms): 101 s on 16 vCPUs (AMD EPYC).", "r²SCAN relaxation of a fault, with single points of it and of the perfect crystal, in VASP, 2 runs (16 to 28 atoms): 379 to 705 s each on 32 vCPUs (AMD EPYC).", "a search of a guest's sites and forms on the learned potential PET-MAD (192 atoms): 95 s on 16 vCPUs (AMD EPYC).", "r²SCAN runs of the wide cell without a guest, in VASP, 2 runs (192 atoms): 386 to 2,044 s each on 32 vCPUs (AMD EPYC, Intel Xeon).", "r²SCAN relaxation and single point of a guest at one site, in VASP, 6 runs (192 atoms): 1,371 to 2,298 s each on 32 vCPUs (AMD EPYC, Intel Xeon).", "HSE06 single points on r²SCAN's structures, in VASP, 3 runs (192 atoms): 1,757 to 2,079 s each on 32 vCPUs (AMD EPYC, Intel Xeon).", "PBEsol search for the perfect crystal's volume, in VASP (2 atoms): 11 s on 16 vCPUs (AMD EPYC).", "PBEsol single points on r²SCAN's structures, in VASP, 3 runs (192 atoms): 250 to 304 s each on 32 vCPUs (AMD EPYC, Intel Xeon)."]}